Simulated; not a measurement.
{"formula": "LiBaLuO3", "space_group": "Cmcm", "property": "orbital make-up of the electronic states", "method": {"name": "r²SCAN, with Löwdin's projections of the states", "program": "our DFT code", "known_error": "In our tests on 61 crystals, our DFT code and VASP agreed within 0.05 eV on a centre and 1 point on a share nine times in ten, but another choice of orbitals often changes a share by 10 to 60% of itself, and typically moves a centre by 0.1 eV, or by 0.3 for an early metal's d and 0.7 for a metal's p."}, "notes": ["Our DFT code projects the states on free atoms' orbitals, made orthogonal by Löwdin's method, and our own script averages over energy, so counts and shares are approximate.", "A shell's centre is the mean energy of the middle 80% of its filled states, over all its element's atoms, and its marks are the means around their 10% and 90% points. Its count includes its share of the bonds, so a formally empty shell has one too.", "What a shell has below the lowest energy that is counted, as in the 2s bands of N, O and F, is left out, so its count can be short.", "Energies are from the valence-band top, and states are counted down to −12 eV, or −17 for Ba 5p. A shell may have gaps between its marks, so its centre is a mean and needn't be a level. Weight in a distant band can pull a mark far out, and the centre too.", "The shares of the highest filled and the lowest empty state are means over any states that are degenerate with them. Those within 0.3 eV can differ, since a flatter band nearby can outweigh that state.", "The rest of the states lies in shells that aren't named, such as most elements' outer s, or in no orbital, as between the atoms. Most metals' empty p shells aren't projected on, so their neighbours' counts and shares take in part of that weight.", "The empty d shell of Ba is projected on for the shares, and not for the counts.", "The d shells of Ba and Lu are wide enough to take in part of the neighbours' states, so their weight in the filled states can be too high.", "r²SCAN puts Lu's filled 4f levels too high, so their centre is too shallow, and their share of the highest filled states can be too high.", "These states are calculated without spin–orbit coupling, which would split Ba 5p and Lu 4f.", "The remaining notes are on the crystal's structure and ground state.", "The gap in r²SCAN is typically 20 to 30% too narrow, by our tests."], "values": {"filled_shells": {"Ba 5p": {"electrons_per_atom": 5.9, "centre_eV": -11.11, "lower_mark_eV": -11.8, "upper_mark_eV": -10.2}, "Lu 5d": {"electrons_per_atom": 1.3, "centre_eV": -2.27, "lower_mark_eV": -3.8, "upper_mark_eV": -1.2}, "Lu 4f": {"electrons_per_atom": 14.0, "centre_eV": -1.7, "lower_mark_eV": -2.1, "upper_mark_eV": -1.0}, "O 2p": {"electrons_per_atom": 5.2, "centre_eV": -1.7, "lower_mark_eV": -2.9, "upper_mark_eV": -0.5}}, "shares_within_0.3_eV_of_the_valence_band_top_percent": {"O 2p": 76, "Lu 4f": 19, "Ba 5d": 2, "the rest": 3}, "shares_within_0.3_eV_of_the_conduction_band_bottom_percent": {"Ba 5d": 72, "Lu 5d": 21, "O 2p": 2, "the rest": 5}, "shares_of_the_highest_filled_state_percent": {"O 2p": 80, "Lu 4f": 17, "Ba 5d": 1, "the rest": 2}, "shares_of_the_lowest_empty_state_percent": {"Ba 5d": 73, "Lu 5d": 22, "O 2p": 1, "the rest": 5}}, "structure": {"cell": {"a": 3.438, "b": 11.535, "c": 8.516}, "sites": [["Li", "4c", 0, 0.4668, 0.25], ["Ba", "4c", 0, 0.7391, 0.25], ["Lu", "4a", 0, 0, 0], ["O", "4c", 0, 0.0531, 0.25], ["O", "8f", 0, 0.381, 0.0619]], "relaxed_in": "r²SCAN", "starting_structure": "a guess, made by putting other elements into another crystal's structure, and relaxing or resizing it with learned potentials"}, "ground_state": {"method": "r²SCAN", "program": "our DFT code", "energy_above_hull_meV_per_atom": 0, "magnetic_order": "none"}, "notes_on_the_results": {"notes": ["The highest energy at which Ba 5p holds most of the states is −10.34 eV, and the next band begins 6.80 eV above that."]}, "run_times": {"this_property": ["Our DFT code, r²SCAN single point with density of states, 2 runs (12 atoms, 192 k-points, 2,023-point k-mesh for the density of states): 21 s each on 16 vCPUs (AMD EPYC).", "Of these, the runs added for the analysis of the shells (methods run: r²SCAN) used 5.6 vCPU-minutes.", "Of these, the runs added for the analysis of the band edges (methods run: r²SCAN) used 5.6 vCPU-minutes.", "A calculation may also rest on runs that weren't added for it."]}}